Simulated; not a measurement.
{"formula": "LaMn2Al10", "space_group": "Cmcm", "property": "Bader charges", "method": {"name": "r²SCAN, with Bader's analysis of the density", "program": "our DFT code", "known_error": "In our tests on over 100 crystals, our DFT code's and VASP's mean charges of an element differed by 0.01 e in the median, and by about 0.3 e at most, in perchlorates, where our DFT code's match a calculation with all the electrons."}, "notes": ["Sites are numbered by element in the order of the structure's list, and are given only where an element's atoms differ by 0.05 e or more.", "A Bader charge is not an oxidation state: in a salt it's usually smaller, and in an alloy it also counts how the atoms share the space.", "Our own script averages the atoms' charges, and gives any maximum of the density on a bond between two like atoms of a non-metal or metalloid to those atoms.", "Electrons between the atoms, as in an electride, count as an atom's unless the density has a maximum there.", "The remaining notes are on the crystal's structure and ground state.", "r²SCAN can give a metal moments that are too large, or that the real one lacks, and can choose the wrong order."], "values": {"mean_charges_e": {"La": 1.26, "Mn": -1.46, "Al": 0.17}, "charges_of_unlike_sites_e": {"Al1": 0.28, "Al2": 0.08, "Al3": 0.17, "Al4": 0.17, "Al5": 0.14}, "mean_basin_volumes_Å3": {"La": 21.6, "Mn": 19.8, "Al": 15.6}}, "structure": {"cell": {"a": 9.107, "b": 10.352, "c": 9.2}, "sites": [["La", "4c", 0, 0.1197, 0.25], ["Mn", "8d", 0.25, 0.25, 0], ["Al", "8e", 0.231, 0, 0], ["Al", "8f", 0, 0.1633, 0.6003], ["Al", "8f", 0, 0.3785, 0.0475], ["Al", "8g", 0.1495, 0.6274, 0.25], ["Al", "8g", 0.2333, 0.3643, 0.25]], "relaxed_in": "r²SCAN", "starting_structure": "a guess, made by putting other elements into another crystal's structure, and relaxing or resizing it with learned potentials"}, "ground_state": {"method": "r²SCAN", "program": "our DFT code", "energy_above_hull_meV_per_atom": 0, "magnetic_order": "antiferromagnetic"}, "run_times": {"this_property": ["Our DFT code, r²SCAN single point with Bader charges (52 atoms, 120 k-points, spin-polarised): 3.6 min on 16 vCPUs (AMD EPYC)."]}}